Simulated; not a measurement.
{"formula": "Sc4CoRh3", "space_group": "P4/mmm", "property": "magnetic ground state among collinear orders", "method": {"name": "r²SCAN", "program": "dft", "known_error": "On metals of V to Ni other than oxides and halides in our tests, it told rightly whether a magnet has a net moment or is an antiferromagnet in 82 of 96, made strong magnets' net moments 14% too large on average, and gave moments to 13 of 22 that have no magnetic order. Its competing phases and elements may have used any of our builds. Put on one zero, their energies agreed within 0.13 meV per atom in nine of ten, but about one magnetic run in fifty ended in another state."}, "notes": ["The moments are spins alone, and a site's is that within a sphere whose radius is about 0.4 of its atom's shortest bond.", "A label such as Sc1 counts that element's sites, in the structure's order.", "The polarisation is averaged over about 0.1 eV.", "Moments that are too large can reverse the polarisation's sign, as they do in iron.", "In our tests r²SCAN made most magnetic metals' net moments too large, a few by over half. A weak moment can be several times too large, and even a large one may not be real."], "caution": "Some of these results are doubtful; see the notes after them.", "values": {"magnetic_order": "ferromagnetic", "kind_of_order_is_decided_in_this_method": false, "net_moment_μB_per_formula_unit": 0.39, "magnetisation_T": 0.035, "site_moments_μB": {"Sc1": -0.18, "Co": 1.24, "Rh1": 0.04}, "spin_polarisation_at_fermi_level_percent": 28, "list_of_orders": [{"order": "parallel spins", "energy_meV_per_magnetic_atom": 0}, {"order": "spins opposed in none of the Co–Co pairs at 3.19 Å, none at 4.51 Å and half at 12.84 Å", "energy_meV_per_magnetic_atom": 10.7}, {"order": "spins opposed in none of the Co–Co pairs at 3.19 Å, none at 4.51 Å and all at 12.84 Å", "energy_meV_per_magnetic_atom": 14.9}, {"order": "spins opposed in half of the Co–Co pairs at 3.19 Å, all at 4.51 Å and none at 12.84 Å", "energy_meV_per_magnetic_atom": 41}, {"order": "spins opposed in all of the Co–Co pairs at 3.19 Å, none at 4.51 Å and none at 12.84 Å", "energy_meV_per_magnetic_atom": 137}]}, "structure": {"cell": {"a": 3.192, "c": 12.792}, "sites": [["Sc", "2g", 0, 0, 0.1203], ["Sc", "2g", 0, 0, 0.3734], ["Co", "1c", 0.5, 0.5, 0], ["Rh", "1d", 0.5, 0.5, 0.5], ["Rh", "2h", 0.5, 0.5, 0.2483]], "relaxed_in": "r²SCAN", "starting_structure": "a guess, made by putting other elements into another crystal's structure, and relaxing or resizing it with learned potentials"}, "ground_state": {"method": "r²SCAN", "program": "dft", "energy_above_hull_meV_per_atom": 0}, "notes_on_the_results": {"notes": ["By their coarse meshes of k-points, the list's energies can be several meV off.", "The magnetic order is undecided, since the lowest states are too close to rank with confidence. One of them has opposed spins and no net moment, and the values are for another.", "This is the lowest state found from nine collinear starts. The list's distances and energies, per Co, are from rougher runs with fewer k-points, on the structure relaxed from parallel spins. With the two compared states relaxed and with the full k-points, the best other state of short period (spins opposed in none of the pairs at 3.19 Å, none at 4.51 Å and all at 12.84 Å) lies 4.3 meV per Co higher. An order that turns over less often, as with two layers up and two down, or unevenly, as with one spin in four, lies closer to parallel spins, at +3.5 meV per Co with the full k-points, but isn't counted as the best other state. The list leaves out further states, from +77 up."]}}